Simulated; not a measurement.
{"formula": "Ni2Ta9Se6", "space_group": "P-62m", "property": "Bader charges", "method": {"name": "r²SCAN, with Bader's analysis of the density", "program": "our DFT code", "known_error": "In our tests on over 100 crystals, our DFT code's and VASP's mean charges of an element differed by 0.01 e in the median, and by about 0.3 e at most, in perchlorates, where our DFT code's match a calculation with all the electrons."}, "notes": ["Sites are numbered by element in the order of the structure's list, and are given only where an element's atoms differ by 0.05 e or more.", "A Bader charge is not an oxidation state: in a salt it's usually smaller, and in an alloy it also counts how the atoms share the space.", "Our own script averages the atoms' charges, and gives any maximum of the density on a bond between two like atoms of a non-metal or metalloid to those atoms.", "Electrons between the atoms, as in an electride, count as an atom's unless the density has a maximum there.", "The values leave out spin–orbit coupling."], "structure": {"cell": {"a": 10.368, "c": 3.463}, "sites": [["Ni", "2c", "1/3", "2/3", 0], ["Ta", "3f", 0.4555, 0, 0], ["Ta", "6k", 0.2034, 0.7319, 0.5], ["Se", "3f", 0.7124, 0, 0], ["Se", "3g", 0.264, 0, 0.5]], "relaxed_in": "r²SCAN", "starting_structure": "a guess, made by putting other elements into another crystal's structure, and relaxing or resizing it with learned potentials"}, "values": {"mean_charges_e": {"Ni": -1.48, "Ta": 1.01, "Se": -1.02}, "charges_of_unlike_sites_e": {"Ta1": 0.88, "Ta2": 1.07}, "mean_basin_volumes_Å3": {"Ni": 15.3, "Ta": 15.5, "Se": 24.6}}, "ground_state": {"method": "r²SCAN", "program": "our DFT code", "energy_above_hull_meV_per_atom": 27, "magnetic_order": "none"}, "run_times": {"this_property": ["Our DFT code, r²SCAN single point with Bader charges (17 atoms, 350 k-points): 3.7 min on 4 vCPUs (Intel Xeon)."]}}